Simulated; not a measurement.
{"formula": "MgIrGa4", "space_group": "Pmma", "property": "plasma frequency and Fermi velocity", "method": {"name": "r²SCAN", "program": "The DFT code and BoltzTraP2 26.3.1", "known_error": "In our tests on 28 metals, its plasma frequencies missed the measured ones by 13% in the median and were mostly too high, most of all in the magnets Fe and FeSn, at 1.7 and 2.6 times the measured."}, "notes": ["BoltzTraP2 interpolated the bands from 1170 irreducible k-points. The sums over the Fermi surface are at 300 K, without spin–orbit coupling. The plasma frequency is Drude's, unscreened. All electrons are taken to have one mean free path λ, which isn't calculated. Correlations that make electrons heavier are left out."], "values": {"plasma_frequency_eV": 4.05, "rms_fermi_velocity_1e5_m_per_s": 7.86, "resistivity_times_mean_free_path_1e-16_ohm_m2": 24.7, "lowest_plasma_frequency_eV": 3.44, "highest_plasma_frequency_eV": 4.85, "resistivity_times_mean_free_path_along_best_axis_1e-16_ohm_m2": 17.0, "resistivity_times_mean_free_path_along_worst_axis_1e-16_ohm_m2": 34.7}, "structure": {"cell": {"a": 8.049, "b": 3.847, "c": 6.634}, "sites": [["Mg", "2e", 0.25, 0, 0.4057], ["Ir", "2e", 0.25, 0, 0.8031], ["Ga", "2a", 0, 0, 0], ["Ga", "2f", 0.25, 0.5, 0.0801], ["Ga", "4j", 0.0571, 0.5, 0.6814]], "relaxed_in": "r²SCAN", "starting_structure": "a guess, made by putting other elements into a known structure and scaling its cell"}, "ground_state": {"method": "r²SCAN", "program": "dft", "energy_above_hull_meV_per_atom": 36, "magnetic_order": "none"}, "notes_on_the_results": {"notes": ["The plasma frequency is 4.85 eV along b, 3.74 along a and 3.44 along c, with a root mean square of 4.05. On their own k-mesh, these sums have 0.17 states per eV and atom at the Fermi level.", "The resistivity times λ is 17.0 × 10⁻¹⁶ Ω m² along b, 29.6 along a and 34.7 along c, with a harmonic mean of 24.7."]}, "run_times": {"this_property": ["r²SCAN single point with band energies, 7 runs (12 atoms, 250 k-points): from 11 s (bands at 75 k-points) to 46 s (bands at 1,170 k-points) on 16 vCPUs (AMD EPYC), summing to 2.3 min.", "BoltzTraP2, band interpolation and Boltzmann transport, 4 runs (12 atoms): from 8 s (6 bands, 75 irreducible k-points) to 14 s (7 bands, 1,170 irreducible k-points) on 4 vCPUs (AMD EPYC), summing to 42 s.", "Together these used 39 vCPU-minutes."]}}